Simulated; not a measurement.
{"material": "Fm-3m LaMg₃(100) on I4/mmm Bi₂O₂Se(112)", "family": "metals on semiconductors and insulators", "design": {"substrate": "Bi2O2Se", "film": "LaMg3", "fit": 1}, "method": "One abrupt interface between two stoichiometric slabs in vacuum, at 0 K, with the film strained to the substrate. Indices are on the axes of each space group's standard setting. Each crystal was relaxed beforehand in r²SCAN+rVV10 in VASP. The learned potential PET-MAD ranked its faces and endings, and with D3 chose the arrangement, and but for magnetic metals and some other magnets set the film's thinning and inner displacements and each slab's far face, which DFT holds as they are. r²SCAN+rVV10 in our DFT code (PAW, 480 eV, dipole correction) relaxed up to 6 Å on each side of the interface, and the same atoms of each slab alone, for up to three pairs of endings. The values are those of the pair with the highest work of separation less the cost of its two cuts, which is the potential's less what the bare slabs gain in DFT. Band edges are those of the unstrained bulk crystals in HSE06, plus any spin–orbit shift, lined up by the atoms' potentials in each slab's middle, and followed to the interface along any field there. The spin–orbit shifts of Bi₂O₂Se are HSE06's own, on that build. They're how far the whole zone's edges move, against the mean potential, when the coupling is turned on.", "check_against_measurements": {"summary": "The barriers were compared with published measurements on 249 pairs, whatever face was measured and with a pair's two barriers related by its measured gap, and were 0.45 eV off for electrons and 0.53 for holes (root mean square), with the largest misses on wide gaps. Their differences between two substrates under one metal beat predicting none, though for electrons only narrowly without the gaps of over 5 eV, but those between two metals on one substrate didn't: they were 0.44 eV off against 0.38, though 70% of those measured at 0.2 eV or more had the right sign. The works were compared with those of 62 pairs, mostly from liquid drops on ceramics or glass and then raised by 28% (the median by which the solid metals' calculated surface energies exceed their liquids' measured surface tensions), and were 0.76 J/m² too high on average, most of all on nitrides, SiC and diamond, and their differences were worse than predicting none (1.04 against 0.54 J/m²). The dipole is unchecked. Where two metals' barriers were calculated to differ by 0.65 eV or more, the measured difference was typically a third of that, so a ranking of metals is the calculation's, and may not hold in real contacts. The 25 electron barriers that were calculated at 0.6 eV or less, with 1.5 eV or more for holes, were 0.5 eV too low on average. About a fifth of the library was added after this comparison: most of its magnets, ordered alloys and semimetals, every crystal of over 24 atoms, and those with Pr, Nd or a noble gas. Eleven electron barriers with those metals, seven of them Cr's, were then 0.77 eV off, or 0.43 without Cr on BN, which was 2.2 eV too low. Three more were stopped unfinished.", "properties": {"electron barrier": {"bar": "missed, with an error in a change of substrate of 0.63 eV, against a bar of 0.40 and 1.31 for predicting no change", "least_change_taken_as_resolved": "0.65 eV"}, "hole barrier": {"bar": "missed, with an error in a change of substrate of 0.80 eV, against a bar of 0.40 and 1.71 for predicting no change", "least_change_taken_as_resolved": "0.8 eV"}}, "failed": {"a barrier's change between two metals on one substrate": "an error of 0.44 eV, against a bar of 0.40 and 0.38 for predicting no change", "work of separation": "an error in a change of 1.04 J/m², against a bar of 0.45 and 0.54 for predicting no change"}}, "known_limit": "Against measurements of liquid metals on crystals with a gap, this method's works of separation did worse than predicting no change. They are those of ideal, clean faces, and can be many times the measured ones, above all on diamond, SiC and nitrides. Our DFT code often warns that a k-mesh, which is shifted off Γ, lacks the crystal's symmetry. For 107 bulk crystals with that warning, the HSE06 gaps were within 0.1 eV of VASP's. Its effect on the slabs is untested.", "warnings": ["Nothing tests how far the two crystals would react in time, or whether this interface could be grown. Other faces, endings or oxygen contents can give very different values."], "caution": "Some of these results are doubtful; see the notes after them.", "substrate": {"formula": "Bi2O2Se", "space_group": "I4/mmm", "lattice_lengths_A": [3.884, 3.884, 12.224], "face": "(112)", "cells_in_the_ending": 1, "outer_planes_before_relaxing": "Bi, O₂Se at 0.7 Å, Bi at 1.5 Å, Bi at 2.5 Å", "on_the_relaxed_bare_face": "each element's outermost atom lies at a depth of 0.0 Å for Bi, 0.4 Å for O and 0.4 Å for Se", "hse06_gap_eV": 0.86, "r2scan_rvv10_gap_without_spin_orbit_coupling_eV": 0.85, "spin_orbit_coupling_included": true, "bare_ionisation_energy_eV": 5.27, "bare_electron_affinity_eV": 4.41}, "film": {"formula": "LaMg3", "space_group": "Fm-3m", "lattice_lengths_A": [7.47, 7.47, 7.47], "face": "(100)", "cells_in_the_ending": 1, "outer_planes_before_relaxing": "LaMg, Mg₂ at 1.9 Å", "on_the_relaxed_bare_face": "each element's outermost atom lies at a depth of 0.0 Å for La and 0.2 Å for Mg", "note": "The lattice lengths are the unstrained crystal's, and the bare levels the strained film's.", "bare_work_function_eV": 3.19}, "fit": "4 cells of LaMg₃(100) on 3 of Bi₂O₂Se(112), with [011] along [1-10], in 110.4 Å² and 199 atoms; the film is strained by +4.0% and −4.9% in the plane and +1.3% along its normal", "values": {"electron_barrier_eV": null, "hole_barrier_eV": null, "work_of_separation_J_per_m2": null, "shortest_distance_across_A": null, "interface_dipole_eV": null}, "standard_errors": {"electron_barrier_eV": null, "hole_barrier_eV": null, "interface_dipole_eV": null}, "definitions": {"electron_barrier_eV": "The substrate's conduction edge less the Fermi level.", "hole_barrier_eV": "The Fermi level less the substrate's valence edge.", "work_of_separation_J_per_m2": "The energy to part the interface into two relaxed slabs, with the film still strained.", "shortest_distance_across_A": "The shortest distance between an atom of the substrate and one of the film.", "interface_dipole_eV": "How far joining raises the film's levels against the substrate's, from where a common vacuum level puts them.", "standard_errors": "Rough allowances for tied endings, a field in a slab, charge in r²SCAN's bands or a semimetal's gap on the k-mesh. They aren't statistical, and leave out the method's own error."}, "search": ["Bi₂O₂Se ends, before relaxing and in one cell of its face, in Bi, O₂Se at 0.7 Å, Bi at 1.5 Å, Bi at 2.5 Å", "LaMg₃ ends, before relaxing and in one cell of its face, in LaMg, Mg₂ at 1.9 Å"], "other_endings": [], "bonding": null, "structure": {"cell_A": [[5.494, 0.0, 0.0], [0.0, 20.102, 0.0], [0.0, 0.0, 50.4]], "symbols": "Bi O O Se Bi Bi O O Se Bi Bi O O Se Bi Bi O O Se Bi Bi O O Se Bi Bi O O Se Bi Bi O O Se Bi Bi O O Se Bi Bi O O Se Bi Bi O O Se Bi Bi O O Se Bi Bi O O Se Bi Bi O O Se Bi Bi O O Se Bi Bi O O Se Bi Bi O O Se Bi Bi O O Se Bi Bi O O Se Bi Bi O O Se Bi Bi O O Se Bi Bi O O Se Bi Bi O O Se Bi Bi O O Se Bi Bi O O Se Bi Bi O O Se Bi Bi O O Se Bi Bi O O Se Bi Mg Mg La Mg Mg Mg La Mg Mg Mg La Mg Mg Mg La Mg Mg Mg La Mg Mg Mg La Mg Mg Mg La Mg Mg Mg La Mg Mg Mg La Mg Mg Mg La Mg Mg Mg La Mg Mg Mg La Mg Mg Mg La Mg Mg Mg La Mg Mg Mg La Mg Mg Mg La Mg", "substrate_atoms": 135, "positions_from_the_learned_potential_A": [[2.74, 0.8, 6.77], [4.05, 5.79, 7.11], [1.43, 5.79, 7.11], [5.49, 2.23, 7.13], [2.74, 4.15, 7.75], [5.49, 6.31, 8.7], [1.4, 4.52, 9.52], [4.09, 4.52, 9.51], [2.75, 1.18, 9.5], [0.0, 2.85, 10.2], [2.75, 5.12, 11.3], [4.12, 3.41, 12.03], [1.37, 3.41, 12.03], [5.49, 0.05, 12.03], [2.75, 1.69, 12.77], [5.49, 3.99, 13.8], [1.37, 2.28, 14.54], [4.12, 2.28, 14.54], [2.75, 5.63, 14.54], [5.49, 0.57, 15.27], [2.75, 2.87, 16.31], [4.12, 1.15, 17.04], [1.37, 1.15, 17.04], [5.49, 4.5, 17.04], [2.75, 6.14, 17.78], [5.49, 1.74, 18.81], [1.37, 0.03, 19.55], [4.12, 0.03, 19.55], [2.75, 3.38, 19.55], [5.49, 5.01, 20.28], [2.75, 0.61, 21.32], [4.12, 5.6, 22.05], [1.37, 5.6, 22.05], [5.49, 2.25, 22.05], [2.74, 3.89, 22.78], [5.49, 6.23, 23.78], [1.36, 4.48, 24.6], [4.11, 4.48, 24.61], [2.74, 1.0, 24.48], [5.47, 2.8, 25.26], [2.72, 5.26, 26.31], [4.12, 3.0, 27.11], [1.31, 3.04, 27.1], [5.43, 0.05, 29.18], [2.7, 1.56, 27.92], [2.74, 7.5, 6.77], [4.05, 12.49, 7.11], [1.43, 12.5, 7.11], [5.49, 8.93, 7.13], [2.74, 10.85, 7.75], [5.49, 13.01, 8.7], [1.4, 11.22, 9.52], [4.09, 11.22, 9.51], [2.75, 7.88, 9.5], [0.0, 9.56, 10.2], [2.75, 11.82, 11.3], [4.12, 10.11, 12.03], [1.37, 10.11, 12.03], [5.49, 6.76, 12.03], [2.75, 8.39, 12.77], [5.49, 10.69, 13.8], [1.37, 8.98, 14.54], [4.12, 8.98, 14.54], [2.75, 12.33, 14.54], [5.49, 7.27, 15.27], [2.75, 9.57, 16.31], [4.12, 7.85, 17.04], [1.37, 7.85, 17.04], [5.49, 11.2, 17.04], [2.75, 12.84, 17.78], [5.49, 8.44, 18.81], [1.37, 6.73, 19.55], [4.12, 6.73, 19.55], [2.75, 10.08, 19.55], [5.49, 11.72, 20.28], [2.75, 7.32, 21.32], [4.12, 12.3, 22.05], [1.37, 12.3, 22.05], [5.49, 8.95, 22.05], [2.75, 10.57, 22.71], [0.01, 12.99, 23.7], [1.36, 11.22, 24.53], [4.12, 11.22, 24.53], [2.73, 7.65, 24.76], [0.02, 9.72, 25.52], [2.76, 11.94, 26.17], [4.22, 10.63, 27.11], [1.35, 10.58, 27.11], [5.48, 6.05, 27.56], [2.77, 8.22, 28.9], [2.74, 14.21, 6.77], [4.05, 19.2, 7.11], [1.43, 19.2, 7.11], [5.49, 15.63, 7.13], [2.74, 17.55, 7.75], [5.49, 19.71, 8.7], [1.4, 17.92, 9.52], [4.09, 17.92, 9.51], [2.75, 14.59, 9.5], [0.0, 16.26, 10.2], [2.75, 18.52, 11.3], [4.12, 16.81, 12.03], [1.37, 16.81, 12.03], [5.49, 13.46, 12.03], [2.75, 15.09, 12.77], [5.49, 17.39, 13.8], [1.37, 15.68, 14.54], [4.12, 15.68, 14.54], [2.75, 19.03, 14.54], [5.49, 13.97, 15.27], [2.75, 16.27, 16.31], [4.12, 14.55, 17.04], [1.37, 14.55, 17.04], [5.49, 17.91, 17.04], [2.75, 19.54, 17.78], [5.49, 15.14, 18.81], [1.37, 13.43, 19.55], [4.12, 13.43, 19.55], [2.75, 16.78, 19.55], [5.49, 18.42, 20.28], [2.75, 14.02, 21.32], [4.12, 19.0, 22.05], [1.37, 19.0, 22.05], [5.49, 15.65, 22.05], [2.77, 17.24, 22.72], [0.01, 19.68, 23.68], [1.38, 17.9, 24.6], [4.15, 17.88, 24.58], [2.75, 14.59, 24.41], [0.04, 16.29, 25.4], [2.79, 18.49, 26.23], [4.22, 16.98, 27.18], [1.41, 16.96, 27.19], [0.08, 14.02, 28.2], [2.82, 15.11, 27.88], [2.84, 17.66, 43.63], [0.08, 15.15, 43.49], [2.84, 15.15, 41.55], [0.09, 17.66, 41.58], [0.09, 15.15, 39.8], [2.84, 17.67, 39.59], [0.09, 17.66, 37.85], [2.84, 15.15, 37.85], [2.84, 17.66, 36.05], [0.09, 15.15, 35.87], [2.84, 15.16, 34.11], [0.04, 17.69, 34.05], [0.12, 14.99, 32.22], [2.61, 17.69, 32.16], [0.07, 17.13, 29.09], [2.89, 15.23, 30.76], [2.84, 12.64, 43.63], [0.08, 10.12, 43.49], [2.84, 10.13, 41.55], [0.09, 12.64, 41.58], [0.09, 10.13, 39.8], [2.84, 12.64, 39.59], [0.09, 12.64, 37.85], [2.84, 10.13, 37.85], [2.84, 12.64, 36.05], [0.09, 10.13, 35.87], [2.83, 10.16, 34.22], [0.08, 12.65, 34.24], [0.08, 10.23, 32.39], [2.78, 12.66, 32.16], [0.04, 11.14, 28.83], [2.82, 10.1, 30.94], [2.84, 7.61, 43.63], [0.08, 5.1, 43.49], [2.84, 5.1, 41.55], [0.09, 7.61, 41.58], [0.09, 5.1, 39.8], [2.84, 7.62, 39.59], [0.09, 7.61, 37.85], [2.84, 5.1, 37.85], [2.84, 7.61, 36.05], [0.09, 5.1, 35.87], [2.82, 5.01, 34.03], [0.07, 7.57, 34.08], [0.06, 4.78, 32.19], [2.78, 7.62, 32.31], [0.03, 7.42, 30.28], [2.77, 5.33, 30.52], [2.84, 2.58, 43.63], [0.08, 0.07, 43.49], [2.84, 0.08, 41.55], [0.09, 2.58, 41.58], [0.09, 0.07, 39.8], [2.84, 2.59, 39.59], [0.09, 2.59, 37.85], [2.84, 0.07, 37.85], [2.84, 2.59, 36.05], [0.09, 0.08, 35.87], [2.87, 0.15, 34.02], [0.1, 2.52, 34.15], [0.23, 0.16, 31.97], [2.73, 2.58, 31.73], [5.46, 3.36, 28.92], [3.03, 19.98, 30.48]], "relaxed_positions_A": [[2.74, 0.8, 6.77], [4.05, 5.79, 7.11], [1.43, 5.79, 7.11], [5.49, 2.23, 7.13], [2.74, 4.15, 7.75], [5.49, 6.31, 8.7], [1.4, 4.52, 9.52], [4.09, 4.52, 9.51], [2.75, 1.18, 9.5], [0.0, 2.85, 10.2], [2.75, 5.12, 11.3], [4.12, 3.41, 12.03], [1.37, 3.41, 12.03], [5.49, 0.05, 12.03], [2.75, 1.69, 12.77], [5.49, 3.99, 13.8], [1.37, 2.28, 14.54], [4.12, 2.28, 14.54], [2.75, 5.63, 14.54], [5.49, 0.57, 15.27], [2.75, 2.87, 16.31], [4.12, 1.15, 17.04], [1.37, 1.15, 17.04], [5.49, 4.5, 17.04], [2.75, 6.14, 17.78], [5.49, 1.74, 18.81], [1.37, 0.03, 19.55], [4.12, 0.03, 19.55], [2.75, 3.38, 19.55], [5.49, 5.01, 20.28], [2.75, 0.61, 21.32], [4.12, 5.6, 22.05], [1.37, 5.6, 22.05], [5.49, 2.25, 22.05], [2.75, 3.88, 22.9], [5.49, 6.23, 23.76], [1.37, 4.5, 24.65], [4.14, 4.49, 24.63], [2.75, 1.12, 24.43], [5.49, 2.84, 25.33], [2.71, 5.4, 26.37], [4.17, 3.01, 27.2], [1.34, 3.05, 27.19], [5.46, 0.04, 29.29], [2.74, 1.52, 27.78], [2.74, 7.5, 6.77], [4.05, 12.49, 7.11], [1.43, 12.5, 7.11], [5.49, 8.93, 7.13], [2.74, 10.85, 7.75], [5.49, 13.01, 8.7], [1.4, 11.22, 9.52], [4.09, 11.22, 9.51], [2.75, 7.88, 9.5], [0.0, 9.56, 10.2], [2.75, 11.82, 11.3], [4.12, 10.11, 12.03], [1.37, 10.11, 12.03], [5.49, 6.76, 12.03], [2.75, 8.39, 12.77], [5.49, 10.69, 13.8], [1.37, 8.98, 14.54], [4.12, 8.98, 14.54], [2.75, 12.33, 14.54], [5.49, 7.27, 15.27], [2.75, 9.57, 16.31], [4.12, 7.85, 17.04], [1.37, 7.85, 17.04], [5.49, 11.2, 17.04], [2.75, 12.84, 17.78], [5.49, 8.44, 18.81], [1.37, 6.73, 19.55], [4.12, 6.73, 19.55], [2.75, 10.08, 19.55], [5.49, 11.72, 20.28], [2.75, 7.32, 21.32], [4.12, 12.3, 22.05], [1.37, 12.3, 22.05], [5.49, 8.95, 22.05], [2.75, 10.6, 22.76], [0.01, 12.97, 23.71], [1.35, 11.2, 24.46], [4.15, 11.19, 24.46], [2.75, 7.64, 24.7], [0.02, 9.67, 25.42], [2.76, 11.92, 26.21], [4.21, 10.51, 27.0], [1.35, 10.48, 27.0], [5.52, 6.08, 27.58], [2.81, 8.32, 28.89], [2.74, 14.21, 6.77], [4.05, 19.2, 7.11], [1.43, 19.2, 7.11], [5.49, 15.63, 7.13], [2.74, 17.55, 7.75], [5.49, 19.71, 8.7], [1.4, 17.92, 9.52], [4.09, 17.92, 9.51], [2.75, 14.59, 9.5], [0.0, 16.26, 10.2], [2.75, 18.52, 11.3], [4.12, 16.81, 12.03], [1.37, 16.81, 12.03], [5.49, 13.46, 12.03], [2.75, 15.09, 12.77], [5.49, 17.39, 13.8], [1.37, 15.68, 14.54], [4.12, 15.68, 14.54], [2.75, 19.03, 14.54], [5.49, 13.97, 15.27], [2.75, 16.27, 16.31], [4.12, 14.55, 17.04], [1.37, 14.55, 17.04], [5.49, 17.91, 17.04], [2.75, 19.54, 17.78], [5.49, 15.14, 18.81], [1.37, 13.43, 19.55], [4.12, 13.43, 19.55], [2.75, 16.78, 19.55], [5.49, 18.42, 20.28], [2.75, 14.02, 21.32], [4.12, 19.0, 22.05], [1.37, 19.0, 22.05], [5.49, 15.65, 22.05], [2.75, 17.22, 22.85], [0.0, 19.64, 23.68], [1.37, 17.87, 24.58], [4.14, 17.86, 24.57], [2.75, 14.59, 24.46], [0.03, 16.26, 25.49], [2.78, 18.41, 26.29], [4.24, 17.07, 27.15], [1.38, 17.0, 27.14], [0.0, 13.91, 27.99], [2.76, 13.53, 29.04], [2.83, 17.87, 43.87], [0.07, 15.35, 43.73], [2.83, 15.36, 41.79], [0.08, 17.87, 41.82], [0.08, 15.36, 40.04], [2.83, 17.87, 39.83], [0.08, 17.87, 38.09], [2.83, 15.36, 38.09], [2.83, 17.87, 36.29], [0.08, 15.36, 36.11], [2.83, 15.39, 34.34], [0.04, 17.89, 34.27], [0.11, 15.21, 32.38], [2.6, 17.98, 32.26], [0.07, 17.01, 28.94], [2.87, 15.52, 30.99], [2.83, 12.84, 43.87], [0.07, 10.33, 43.73], [2.83, 10.33, 41.79], [0.08, 12.84, 41.82], [0.08, 10.33, 40.04], [2.83, 12.85, 39.83], [0.08, 12.84, 38.09], [2.83, 10.33, 38.09], [2.83, 12.84, 36.29], [0.08, 10.33, 36.11], [2.82, 10.36, 34.36], [0.08, 12.85, 34.38], [0.07, 10.42, 32.43], [2.82, 12.89, 32.21], [0.04, 11.05, 28.72], [2.8, 10.3, 30.95], [2.83, 7.81, 43.87], [0.07, 5.3, 43.73], [2.83, 5.31, 41.79], [0.08, 7.81, 41.82], [0.08, 5.3, 40.04], [2.83, 7.82, 39.83], [0.08, 7.82, 38.09], [2.83, 5.31, 38.09], [2.83, 7.82, 36.29], [0.08, 5.31, 36.11], [2.82, 5.26, 34.27], [0.07, 7.79, 34.25], [0.06, 4.99, 32.34], [2.81, 7.83, 32.41], [0.06, 7.55, 30.33], [2.8, 5.47, 30.68], [2.83, 2.79, 43.87], [0.07, 0.28, 43.73], [2.83, 0.28, 41.79], [0.08, 2.79, 41.82], [0.08, 0.28, 40.04], [2.83, 2.79, 39.83], [0.08, 2.79, 38.09], [2.83, 0.28, 38.09], [2.83, 2.79, 36.29], [0.08, 0.28, 36.11], [2.84, 0.35, 34.23], [0.09, 2.74, 34.33], [0.17, 0.28, 32.08], [2.78, 2.78, 32.04], [5.5, 3.37, 29.01], [2.97, 20.33, 30.54]], "largest_force_eV_per_A": 0.076}, "notes_on_the_results": {"warnings": ["The Fermi level has reached r²SCAN's own conduction band, whose carriers hold it back, so the barriers are less sure. The edges are read just behind the relaxed atoms.", "The joined cell has rearranged, moving an atom of Se in Bi₂O₂Se by 2.2 Å and an atom of La in LaMg₃ by 2.5 Å, and another search could end elsewhere.", "The crystals have begun to react or mix, and the values include that. These atoms have lost at least half of their shortest bonds to their own crystal, and are bonded to the other: 1 Se of Bi₂O₂Se (from Bi to Mg) and 2 Bi of Bi₂O₂Se (from O to Mg).", "The comparison with measurements had no search of the whole zone, and took every spin–orbit shift from r²SCAN, so it doesn't test how the edges of Bi₂O₂Se are found here."], "why_null": "Values of electron_barrier_eV, hole_barrier_eV, work_of_separation_J_per_m2, shortest_distance_across_A, interface_dipole_eV and bonding that aren't known to be sound are left out."}, "run_times": ["structure search with the learned potential PET-MAD and D3 (199 atoms): 377 s on 16 vCPUs (Intel Xeon).", "r²SCAN+rVV10 potentials and edges of a bulk crystal in our DFT code (5 atoms): 5 s on 16 vCPUs (AMD EPYC).", "HSE06 band edges of a bulk crystal in our DFT code (5 atoms): 6 s on 16 vCPUs (AMD EPYC).", "r²SCAN+rVV10 relaxation of a slab in our DFT code, 3 runs (64 to 199 atoms): 119 to 1,657 s each on 16 vCPUs (AMD EPYC).", "r²SCAN+rVV10 single point of a slab in our DFT code (199 atoms): 357 s on 60 vCPUs (Intel Xeon).", "r²SCAN+rVV10 single point of a slab in our DFT code, 2 runs (64 to 135 atoms): 85 to 267 s each on 16 vCPUs (Intel Xeon).", "HSE06 band edges of Bi₂O₂Se, at listed points and over the zone, in our DFT code (5 atoms): 14 s on 16 vCPUs (AMD EPYC).", "HSE06 band edges of Bi₂O₂Se over the zone, without and with spin–orbit coupling, each started from r²SCAN, in our DFT code (5 atoms): 34 s on 16 vCPUs (Intel Xeon)."]}